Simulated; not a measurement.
{"material": "amorphous Si₅₆Y₄₄ oxynitride with 27% N", "family": "silicate, aluminate and oxynitride glasses", "design": {"Al": 0, "Mg": 0, "Sr": 0, "La": 0, "Y": 44, "Sc": 0, "Ta": 0, "Ti": 0, "nitrogen": 27}, "nominal_atomic_percent": {"Si": 21.8, "Y": 17.13, "O": 44.58, "N": 16.49}, "method": "One small cell of this glass, which a learned potential quenched from the melt. r²SCAN in the DFT code relaxed the atoms without spin, in a cell whose volume the potential had set, and HSE06 was run on the result. A gap lies between a cell's highest filled and lowest empty levels at Γ, so tail and defect states count. The formation energy is from the elements' crystals and O₂ and N₂ molecules, with no correction. The quench is many orders of magnitude faster than any real melt's, and the glass has no hydrogen or pores, so a deposited film may be denser or lighter. This composition may crystallise, unmix or lose nitrogen when it is really melted.", "check_against_measurements": "None of these values has been checked against measurements.", "atoms_in_the_cell": {"N": 13, "O": 37, "Si": 17, "Y": 15}, "shows_crystalline_order": false, "formation_energy_ev_per_atom": -2.815, "r2scan_gap_ev": 3.406, "hse06_gap_ev": 4.305, "relaxation": {"converged": true, "steps": 5, "energy_change_ev": -0.118, "largest_force_left_ev_per_angstrom": 0.05}, "structure_from_the_learned_potential": {"cubic_cell_side_angstrom": 10.242, "positions_angstrom": {"N": [[6.331, 2.937, 9.674], [5.033, 3.164, 2.543], [0.893, 9.003, 0.523], [0.461, 0.586, 5.347], [8.196, 6.644, 7.06], [4.634, 10.082, 10.099], [6.223, 5.448, 5.409], [3.718, 5.984, 6.83], [7.324, 9.741, 5.621], [1.187, 9.528, 7.963], [6.195, 6.102, 8.324], [7.485, 3.764, 7.268], [6.842, 8.964, 8.369]], "O": [[8.095, 3.854, 1.571], [4.878, 7.738, 5.097], [0.175, 6.004, 0.92], [9.006, 2.363, 10.03], [9.234, 8.025, 4.011], [1.225, 7.133, 3.104], [5.135, 5.97, 1.131], [1.781, 10.16, 3.014], [9.622, 5.566, 4.411], [2.489, 4.471, 1.416], [7.037, 1.47, 1.614], [6.096, 8.481, 1.71], [2.957, 1.867, 4.693], [0.594, 4.343, 8.82], [0.473, 4.056, 6.156], [9.492, 10.154, 2.29], [3.566, 5.343, 9.264], [1.036, 7.225, 5.76], [3.174, 2.666, 9.445], [1.185, 1.803, 7.704], [7.505, 7.075, 0.128], [3.686, 5.715, 4.125], [4.786, 0.292, 2.55], [1.529, 7.196, 8.794], [4.301, 9.951, 7.485], [6.6, 1.224, 7.505], [1.215, 1.446, 0.967], [3.545, 8.324, 1.617], [9.295, 7.901, 8.97], [0.786, 3.576, 3.397], [9.073, 0.541, 7.514], [4.799, 2.881, 7.17], [6.41, 1.629, 4.143], [2.954, 9.652, 5.189], [8.731, 3.067, 4.494], [7.296, 6.461, 2.697], [4.287, 7.821, 8.771]], "Si": [[7.58, 2.66, 0.543], [4.534, 6.239, 8.315], [10.073, 3.976, 4.643], [4.642, 6.104, 5.403], [5.156, 9.286, 8.729], [0.457, 0.471, 7.024], [0.561, 8.513, 9.167], [5.734, 1.646, 2.64], [6.261, 2.798, 7.985], [6.408, 6.889, 1.376], [1.947, 0.567, 4.55], [7.528, 10.121, 7.225], [0.207, 7.006, 4.367], [7.556, 7.36, 8.619], [7.014, 5.354, 6.978], [4.773, 9.384, 1.35], [0.745, 0.061, 1.68]], "Y": [[2.505, 0.728, 9.513], [7.003, 4.235, 3.476], [0.284, 3.814, 0.966], [2.642, 3.726, 7.722], [3.132, 8.04, 3.663], [4.517, 3.888, 0.435], [7.266, 7.615, 4.96], [9.341, 7.674, 1.611], [2.31, 6.556, 0.648], [4.936, 0.992, 5.775], [2.796, 8.251, 6.966], [9.437, 2.893, 7.968], [2.997, 3.768, 3.392], [8.615, 0.729, 4.184], [0.076, 6.059, 7.509]]}}, "structure_relaxed_by_dft": {"cubic_cell_side_angstrom": 10.242, "positions_angstrom": {"N": [[6.304, 2.882, 9.701], [5.043, 3.161, 2.539], [0.884, 9.013, 0.521], [0.459, 0.598, 5.327], [8.198, 6.603, 7.069], [4.632, 10.09, 10.095], [6.217, 5.442, 5.418], [3.701, 5.94, 6.84], [7.358, 9.716, 5.609], [1.192, 9.529, 7.949], [6.172, 6.09, 8.308], [7.477, 3.748, 7.326], [6.828, 8.946, 8.342]], "O": [[8.074, 3.855, 1.568], [4.848, 7.729, 5.143], [0.162, 6.011, 0.919], [9.003, 2.353, 10.054], [9.243, 8.034, 3.986], [1.232, 7.141, 3.078], [5.177, 5.969, 1.121], [1.793, 10.171, 3.01], [9.619, 5.585, 4.392], [2.471, 4.488, 1.429], [7.067, 1.461, 1.659], [6.133, 8.483, 1.662], [2.959, 1.873, 4.688], [0.57, 4.356, 8.836], [0.436, 4.082, 6.162], [9.505, 10.176, 2.299], [3.535, 5.364, 9.286], [1.06, 7.234, 5.713], [3.167, 2.691, 9.45], [1.192, 1.805, 7.694], [7.535, 7.048, 0.104], [3.677, 5.715, 4.141], [4.807, 0.274, 2.551], [1.527, 7.203, 8.803], [4.286, 9.955, 7.492], [6.605, 1.203, 7.498], [1.23, 1.455, 0.977], [3.576, 8.312, 1.635], [9.309, 7.899, 8.929], [0.777, 3.572, 3.417], [9.081, 0.547, 7.501], [4.796, 2.856, 7.186], [6.402, 1.641, 4.159], [2.96, 9.663, 5.193], [8.709, 3.098, 4.5], [7.324, 6.484, 2.68], [4.277, 7.824, 8.757]], "Si": [[7.571, 2.64, 0.555], [4.515, 6.233, 8.319], [10.06, 3.994, 4.644], [4.636, 6.092, 5.419], [5.153, 9.289, 8.727], [0.465, 0.476, 7.007], [0.564, 8.526, 9.165], [5.746, 1.641, 2.646], [6.251, 2.769, 8.017], [6.437, 6.887, 1.355], [1.955, 0.571, 4.544], [7.541, 10.111, 7.214], [0.212, 7.02, 4.335], [7.545, 7.34, 8.611], [7.001, 5.32, 6.984], [4.794, 9.378, 1.34], [0.744, 0.072, 1.674]], "Y": [[2.501, 0.747, 9.502], [6.982, 4.234, 3.475], [0.257, 3.825, 0.986], [2.608, 3.746, 7.754], [3.133, 8.033, 3.67], [4.537, 3.909, 0.433], [7.283, 7.591, 4.963], [9.338, 7.683, 1.6], [2.296, 6.555, 0.645], [4.94, 0.996, 5.788], [2.814, 8.245, 6.961], [9.431, 2.888, 7.996], [2.998, 3.779, 3.39], [8.619, 0.761, 4.174], [0.089, 6.076, 7.48]]}}, "run_times": ["a learned potential's quench at 7 K/ps in LAMMPS, 4 melts to a run, 4 runs (398 to 401 atoms): 3,774 to 4,064 s each on 4 vCPUs (AMD EPYC).", "a learned potential's quench of 6 small cells in LAMMPS (77 atoms): 192 s on 4 vCPUs (AMD EPYC).", "r²SCAN relaxation, 6 runs (77 to 82 atoms): 32 to 206 s each on 16 vCPUs (Intel Xeon).", "r²SCAN single point, 6 runs (77 to 82 atoms): 10 to 16 s each on 16 vCPUs (Intel Xeon).", "HSE06 single point, 6 runs (77 to 82 atoms): 18 to 51 s each on 16 vCPUs (Intel Xeon)."]}